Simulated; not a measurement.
{"material": "Pm-3m HfIr₃(100) on P2₁/m Y₂S₃(10-1)", "family": "metals on semiconductors and insulators", "design": {"substrate": "Y2S3", "film": "HfIr3", "fit": 1}, "method": "One abrupt interface between two stoichiometric slabs in vacuum, at 0 K, with the film strained to the substrate. Indices are on the axes of each space group's standard setting. Each crystal was relaxed beforehand in r²SCAN+rVV10 in VASP. The learned potential PET-MAD ranked its faces and endings, and with D3 chose the arrangement, and but for magnetic metals and some other magnets set the film's thinning and inner displacements and each slab's far face, which DFT holds as they are. r²SCAN+rVV10 in our DFT code (PAW, 480 eV, dipole correction) relaxed up to 6 Å on each side of the interface, and the same atoms of each slab alone, for up to three pairs of endings. The values are those of the pair with the highest work of separation less the cost of its two cuts, which is the potential's less what the bare slabs gain in DFT. Band edges are those of the unstrained bulk crystals in HSE06, plus any spin–orbit shift from r²SCAN in VASP, lined up by the atoms' potentials in each slab's middle, and followed to the interface along any field there.", "check_against_measurements": {"summary": "The barriers were compared with published measurements on 249 pairs, whatever face was measured and with a pair's two barriers related by its measured gap, and were 0.45 eV off for electrons and 0.53 for holes (root mean square), with the largest misses on wide gaps. Their differences between two substrates under one metal beat predicting none, though for electrons only narrowly without the gaps of over 5 eV, but those between two metals on one substrate didn't: they were 0.44 eV off against 0.38, though 70% of those measured at 0.2 eV or more had the right sign. The works were compared with those of 62 pairs, mostly from liquid drops on ceramics or glass and then raised by 28% (the median by which the solid metals' calculated surface energies exceed their liquids' measured surface tensions), and were 0.76 J/m² too high on average, most of all on nitrides, SiC and diamond, and their differences were worse than predicting none (1.04 against 0.54 J/m²). The dipole is unchecked. Where two metals' barriers were calculated to differ by 0.65 eV or more, the measured difference was typically a third of that, so a ranking of metals is the calculation's, and may not hold in real contacts. The 25 electron barriers that were calculated at 0.6 eV or less, with 1.5 eV or more for holes, were 0.5 eV too low on average. About a fifth of the library was added after this comparison: most of its magnets, ordered alloys and semimetals, every crystal of over 24 atoms, and those with Pr, Nd or a noble gas. Eleven electron barriers with those metals, seven of them Cr's, were then 0.77 eV off, or 0.43 without Cr on BN, which was 2.2 eV too low. Three more were stopped unfinished.", "properties": {"electron barrier": {"bar": "missed, with an error in a change of substrate of 0.63 eV, against a bar of 0.40 and 1.31 for predicting no change", "least_change_taken_as_resolved": "0.65 eV"}, "hole barrier": {"bar": "missed, with an error in a change of substrate of 0.80 eV, against a bar of 0.40 and 1.71 for predicting no change", "least_change_taken_as_resolved": "0.8 eV"}}, "failed": {"a barrier's change between two metals on one substrate": "an error of 0.44 eV, against a bar of 0.40 and 0.38 for predicting no change", "work of separation": "an error in a change of 1.04 J/m², against a bar of 0.45 and 0.54 for predicting no change"}}, "known_limit": "Against measurements of liquid metals on crystals with a gap, this method's works of separation did worse than predicting no change. They are those of ideal, clean faces, and can be many times the measured ones, above all on diamond, SiC and nitrides.", "warnings": ["Only those faces of Y₂S₃ that have small cells were tried, so it may have one of lower energy.", "Nothing tests how far the two crystals would react in time, or whether this interface could be grown. Other faces, endings or oxygen contents can give very different values."], "caution": "Some of these results are doubtful; see the notes after them.", "substrate": {"formula": "Y2S3", "space_group": "P2_1/m", "lattice_lengths_A": [10.176, 4.015, 17.565], "face": "(10-1)", "cells_in_the_ending": 1, "outer_planes_before_relaxing": "YS, S at 0.5 Å, Y at 1.6 Å, YS₂ at 2.2 Å", "on_the_relaxed_bare_face": "each element's outermost atom lies at a depth of 0.0 Å for S and 0.3 Å for Y", "hse06_gap_eV": 2.34, "r2scan_rvv10_gap_without_spin_orbit_coupling_eV": 1.82, "spin_orbit_coupling_included": true, "bare_ionisation_energy_eV": 5.63, "bare_electron_affinity_eV": 3.29}, "film": {"formula": "HfIr3", "space_group": "Pm-3m", "lattice_lengths_A": [3.926, 3.926, 3.926], "face": "(100)", "cells_in_the_ending": 1, "outer_planes_before_relaxing": "Ir₂, HfIr at 2.0 Å", "on_the_relaxed_bare_face": "each element's outermost atom lies at a depth of 0.0 Å for Ir and 1.9 Å for Hf", "note": "The lattice lengths are the unstrained crystal's, and the bare levels the strained film's.", "bare_work_function_eV": 5.17}, "fit": "5 cells of HfIr₃(100) on 1 of Y₂S₃(10-1), with [010] along [010], in 76.0 Å² and 120 atoms; the film is strained by +2.3% and −3.6% in the plane and +0.9% along its normal", "values": {"electron_barrier_eV": 0.2, "hole_barrier_eV": 2.15, "work_of_separation_J_per_m2": 2.23, "shortest_distance_across_A": 2.32, "interface_dipole_eV": 1.68}, "standard_errors": {"electron_barrier_eV": 0.2, "hole_barrier_eV": 0.2, "interface_dipole_eV": 0.2}, "definitions": {"electron_barrier_eV": "The substrate's conduction edge less the Fermi level.", "hole_barrier_eV": "The Fermi level less the substrate's valence edge.", "work_of_separation_J_per_m2": "The energy to part the interface into two relaxed slabs, with the film still strained.", "shortest_distance_across_A": "The shortest distance between an atom of the substrate and one of the film.", "interface_dipole_eV": "How far joining raises the film's levels against the substrate's, from where a common vacuum level puts them.", "standard_errors": "Rough allowances for tied endings, a field in a slab, charge in r²SCAN's bands or a semimetal's gap on the k-mesh. They aren't statistical, and leave out the method's own error."}, "search": ["the learned potential PET-MAD, with D3's dispersion, relaxed 32 placings of 4 pairs of endings, and has a work of separation of 2.37 J/m² for this one", "Y₂S₃ ends, before relaxing and in one cell of its face, in YS, S at 0.5 Å, Y at 1.6 Å, YS₂ at 2.2 Å", "HfIr₃ ends, before relaxing and in one cell of its face, in Ir₂, HfIr at 2.0 Å"], "other_endings": ["in the same DFT with HfIr₃ ending in HfIr, Ir₂ at 2.0 Å, which ranks 0.12 J/m² behind: electron barrier 0.17 eV, hole barrier 2.17 eV, dipole +1.44 eV and work of separation 2.09 J/m², with a bare work function of 4.90 eV for HfIr₃ and Ir–S nearest across (its joined cell's furthest atom, of S, moved 3.40 Å; less sure, for charge in r²SCAN's own bands and a rearranged joined cell)", "in the same DFT with Y₂S₃ ending in S, Y at 0.7 Å, YS at 1.6 Å, S at 2.3 Å (the cut goes through a plane of S₂, and leaves it partly filled, with S), which ranks 0.78 J/m² behind: electron barrier 1.62 eV, hole barrier 0.72 eV, dipole +0.20 eV and work of separation 1.33 J/m², with a bare ionisation energy of 5.69 eV for Y₂S₃ and Ir–S nearest across (its joined cell's furthest atom, of Y, moved 1.18 Å)"], "bonding": "shortest distance across 2.32 Å (Ir–S, the film's atom first); contacts within 1.17 times their covalent radii and 0.7 Å of both atoms' shortest: Ir–S 18.4 per nm² at 2.32–2.59 Å, Ir–Y 14.5 per nm² at 2.77–3.04 Å", "structure": {"cell_A": [[4.015, 0.0, 0.0], [0.0, 18.925, 0.0], [0.0, 0.0, 43.2]], "symbols": "S Y S Y S S Y S Y S S S Y Y S S Y Y S S S Y S Y S S Y S Y S S Y S Y S S Y S Y S S S Y Y S S Y Y S S S Y S Y S S Y S Y S Hf Ir Ir Ir Hf Ir Ir Ir Hf Ir Ir Ir Hf Ir Ir Ir Hf Ir Ir Ir Hf Ir Ir Ir Hf Ir Ir Ir Hf Ir Ir Ir Hf Ir Ir Ir Hf Ir Ir Ir Hf Ir Ir Ir Hf Ir Ir Ir Hf Ir Ir Ir Hf Ir Ir Ir Hf Ir Ir Ir", "substrate_atoms": 60, "positions_from_the_learned_potential_A": [[1.0, 8.21, 6.67], [1.0, 5.6, 6.96], [1.01, 2.93, 6.8], [3.01, 9.57, 8.01], [3.01, 5.48, 8.49], [1.0, 11.36, 8.35], [3.01, 2.66, 8.63], [1.01, 16.11, 9.5], [1.0, 13.51, 10.04], [1.0, 3.48, 10.36], [3.01, 8.26, 10.38], [3.01, 0.63, 10.56], [3.01, 5.32, 11.23], [3.01, 16.86, 11.15], [3.01, 14.17, 11.59], [1.0, 11.51, 11.94], [1.0, 8.86, 12.06], [1.01, 1.39, 12.3], [1.0, 6.22, 12.7], [1.0, 17.56, 13.06], [3.01, 3.36, 13.11], [3.01, 12.32, 13.54], [3.01, 9.43, 13.96], [1.0, 4.34, 14.82], [3.01, 14.82, 14.85], [1.0, 1.39, 15.11], [1.0, 16.45, 15.57], [1.0, 12.08, 15.64], [1.0, 9.36, 15.94], [1.0, 6.74, 16.13], [3.01, 4.09, 16.64], [3.01, 1.47, 16.84], [3.01, 17.67, 17.14], [3.01, 13.31, 17.21], [3.01, 9.44, 17.67], [1.0, 14.94, 17.92], [3.01, 6.49, 17.96], [1.0, 1.4, 18.82], [1.0, 17.44, 19.24], [1.0, 7.47, 19.67], [3.01, 12.19, 19.71], [3.18, 4.44, 19.75], [2.95, 9.49, 20.33], [2.95, 1.94, 20.65], [3.04, 18.28, 21.17], [1.01, 15.5, 21.22], [1.0, 12.83, 21.59], [1.21, 5.37, 21.21], [0.92, 10.02, 22.06], [0.85, 2.8, 22.37], [3.29, 6.55, 22.6], [3.01, 15.92, 23.01], [3.01, 13.31, 23.32], [0.07, 8.6, 24.34], [1.05, 17.03, 24.64], [1.85, 6.6, 25.23], [0.15, 0.73, 24.48], [2.08, 10.52, 25.26], [4.0, 4.65, 24.51], [2.17, 2.69, 25.2], [0.03, 0.88, 36.53], [2.04, 17.92, 36.52], [0.04, 17.92, 34.58], [2.04, 0.88, 34.61], [0.03, 0.89, 32.57], [2.04, 17.92, 32.61], [0.04, 17.91, 30.61], [2.05, 0.86, 30.59], [0.05, 0.84, 28.64], [2.06, 17.88, 28.56], [0.0, 17.86, 26.65], [2.07, 0.81, 26.61], [0.03, 16.02, 36.53], [2.04, 14.13, 36.52], [0.04, 14.13, 34.58], [2.04, 16.03, 34.61], [0.03, 16.03, 32.57], [2.04, 14.13, 32.61], [0.04, 14.14, 30.62], [2.04, 16.03, 30.64], [0.04, 16.01, 28.66], [2.04, 14.17, 28.65], [0.02, 14.14, 26.77], [2.04, 15.9, 26.6], [0.03, 12.24, 36.53], [2.04, 10.34, 36.52], [0.04, 10.35, 34.58], [2.04, 12.24, 34.61], [0.03, 12.24, 32.57], [2.04, 10.35, 32.61], [0.04, 10.37, 30.62], [2.04, 12.25, 30.62], [0.04, 12.27, 28.65], [2.04, 10.39, 28.61], [0.04, 10.38, 26.64], [2.03, 12.37, 26.67], [0.03, 8.45, 36.53], [2.04, 6.56, 36.52], [0.04, 6.56, 34.58], [2.04, 8.46, 34.61], [0.03, 8.46, 32.57], [2.04, 6.56, 32.61], [0.03, 6.58, 30.61], [2.04, 8.47, 30.59], [0.03, 8.5, 28.66], [2.04, 6.57, 28.63], [0.02, 6.58, 26.71], [2.05, 8.5, 26.63], [0.03, 4.67, 36.53], [2.04, 2.77, 36.52], [0.04, 2.78, 34.58], [2.04, 4.67, 34.61], [0.03, 4.67, 32.57], [2.04, 2.78, 32.61], [0.04, 2.76, 30.61], [2.04, 4.66, 30.61], [0.03, 4.67, 28.69], [2.04, 2.76, 28.61], [0.04, 2.74, 26.7], [2.03, 4.67, 26.68]], "relaxed_positions_A": [[1.0, 8.21, 6.67], [1.0, 5.6, 6.96], [1.01, 2.93, 6.8], [3.01, 9.57, 8.01], [3.01, 5.48, 8.49], [1.0, 11.36, 8.35], [3.01, 2.66, 8.63], [1.01, 16.11, 9.5], [1.0, 13.51, 10.04], [1.0, 3.48, 10.36], [3.01, 8.26, 10.38], [3.01, 0.63, 10.56], [3.01, 5.32, 11.23], [3.01, 16.86, 11.15], [3.01, 14.17, 11.59], [1.0, 11.51, 11.94], [1.0, 8.86, 12.06], [1.01, 1.39, 12.3], [1.0, 6.22, 12.7], [1.0, 17.56, 13.06], [3.01, 3.36, 13.11], [3.01, 12.32, 13.54], [3.01, 9.43, 13.96], [1.0, 4.34, 14.82], [3.01, 14.82, 14.85], [1.0, 1.39, 15.11], [1.0, 16.45, 15.57], [1.0, 12.08, 15.64], [1.0, 9.36, 15.94], [1.0, 6.74, 16.13], [3.01, 4.09, 16.64], [3.01, 1.47, 16.84], [3.01, 17.67, 17.14], [3.01, 13.31, 17.21], [3.01, 9.44, 17.67], [1.0, 14.94, 17.92], [3.01, 6.49, 17.96], [1.0, 1.4, 18.82], [1.0, 17.44, 19.24], [1.0, 7.47, 19.67], [3.01, 12.19, 19.71], [3.17, 4.45, 19.75], [2.96, 9.49, 20.35], [2.95, 1.93, 20.68], [3.04, 18.24, 21.07], [1.03, 15.49, 21.22], [1.02, 12.82, 21.63], [1.21, 5.38, 21.24], [0.94, 10.02, 22.07], [0.87, 2.78, 22.36], [3.3, 6.57, 22.61], [3.04, 15.93, 23.0], [3.04, 13.32, 23.33], [0.05, 8.65, 24.42], [1.07, 17.03, 24.63], [1.88, 6.6, 25.33], [0.12, 0.76, 24.58], [2.05, 10.56, 25.31], [4.0, 4.64, 24.57], [2.12, 2.73, 25.26], [0.02, 0.9, 36.57], [2.02, 17.93, 36.56], [0.02, 17.93, 34.62], [2.02, 0.9, 34.65], [0.01, 0.9, 32.61], [2.02, 17.94, 32.65], [0.02, 17.92, 30.65], [2.03, 0.88, 30.64], [0.03, 0.84, 28.69], [2.05, 17.89, 28.59], [-0.05, 17.86, 26.65], [2.05, 0.83, 26.67], [0.02, 16.04, 36.57], [2.02, 14.15, 36.56], [0.02, 14.15, 34.62], [2.02, 16.04, 34.65], [0.01, 16.05, 32.61], [2.02, 14.15, 32.65], [0.02, 14.17, 30.66], [2.03, 16.06, 30.67], [0.03, 16.02, 28.67], [2.02, 14.19, 28.68], [-0.01, 14.13, 26.77], [2.0, 15.88, 26.59], [0.02, 12.26, 36.57], [2.02, 10.36, 36.56], [0.02, 10.36, 34.62], [2.02, 12.26, 34.65], [0.01, 12.26, 32.61], [2.02, 10.37, 32.65], [0.02, 10.39, 30.66], [2.02, 12.26, 30.67], [0.01, 12.3, 28.7], [2.01, 10.41, 28.64], [0.01, 10.4, 26.7], [2.0, 12.4, 26.71], [0.02, 8.47, 36.57], [2.02, 6.58, 36.56], [0.02, 6.58, 34.62], [2.02, 8.47, 34.65], [0.01, 8.48, 32.61], [2.02, 6.58, 32.65], [0.01, 6.59, 30.65], [2.02, 8.49, 30.64], [0.01, 8.52, 28.7], [2.01, 6.59, 28.65], [-0.01, 6.61, 26.73], [2.02, 8.53, 26.65], [0.02, 4.69, 36.57], [2.02, 2.79, 36.56], [0.02, 2.79, 34.62], [2.02, 4.69, 34.65], [0.01, 4.69, 32.61], [2.02, 2.8, 32.65], [0.02, 2.78, 30.65], [2.02, 4.68, 30.66], [0.01, 4.69, 28.74], [2.03, 2.77, 28.66], [0.03, 2.75, 26.78], [2.02, 4.67, 26.71]], "largest_force_eV_per_A": 0.038}, "notes_on_the_results": {"warnings": ["The Fermi level has reached r²SCAN's own conduction band, whose carriers hold it back, so the barriers are less sure. The edges are read just behind the relaxed atoms.", "The joined cell has rearranged, moving an atom of S in Y₂S₃ by 2.7 Å, and another search could end elsewhere."]}, "run_times": ["structure search with the learned potential PET-MAD and D3 (120 atoms): 238 s on 16 vCPUs (AMD EPYC).", "r²SCAN+rVV10 potentials and edges of a bulk crystal in our DFT code (30 atoms): 10 s on 16 vCPUs (AMD EPYC).", "HSE06 band edges of a bulk crystal in our DFT code (30 atoms): 9 s on 60 vCPUs (AMD EPYC).", "r²SCAN+rVV10 relaxation of a slab in our DFT code, 7 runs (60 to 120 atoms): 59 to 1,356 s each on 16 vCPUs (Intel Xeon).", "r²SCAN+rVV10 single point of a slab in our DFT code, 7 runs (60 to 120 atoms): 44 to 493 s each on 16 vCPUs (AMD EPYC, Intel Xeon)."]}